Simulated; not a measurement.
{"material": "Fm-3m LaP(100) on I-42d SiO₂(001)", "family": "junctions of semiconductors and insulators", "design": {"substrate": "SiO2 I-42d", "film": "LaP", "fit": 1}, "method": "One abrupt interface between two stoichiometric slabs in vacuum, at 0 K, with the film strained to the substrate. Indices are on the axes of each space group's standard setting. Each crystal was relaxed beforehand in r²SCAN+rVV10 in VASP. The learned potential PET-MAD ranked its faces and endings, and with D3 chose the arrangement, and but for magnetic metals and some other magnets set the film's thinning and inner displacements and each slab's far face, which DFT holds as they are. r²SCAN+rVV10 in our DFT code (PAW, 480 eV, dipole correction) relaxed up to 6 Å on each side of the interface, and the same atoms of each slab alone, for up to three pairs of endings. The values are those of the pair with the highest work of separation less the cost of its two cuts, which is the potential's less what the bare slabs gain in DFT. That pair's bare substrate is then looked up in a table, made once beforehand, of the slabs that this library's calculations relaxed for the same cut of that face. The lowest in the same cell and on the same k-mesh is taken, unless one on another mesh, or in a smaller cell that tiles this one, is clearly lower. Any with more paired anions is passed over. The table's slab is run as it stands, in this cell and on this k-mesh, and here it's 0.44 J/m² lower than the search's own. So the work of separation, the substrate's bare levels and the dipole are that slab's. The bare film is the search's own, and may not be its lowest. The field that carries the joined cell's band edges to the interface is still fitted with the search's own slab. Band edges are those of the unstrained bulk crystals in HSE06, plus any spin–orbit shift, lined up by the atoms' potentials in each slab's middle, and followed to the interface along any field there. The spin–orbit shifts of LaP are HSE06's own, on that build. They're how far the whole zone's edges move, against the mean potential, when the coupling is turned on.", "check_against_measurements": {"summary": "The valence offsets were compared with published measurements on 103 pairs, whatever face was measured, and the conduction offsets on 40, many of them derived from measured gaps. They were 0.91 and 0.93 eV off (root mean square). Half of the valence offsets were within 0.38 eV, but 19 missed by over 1 eV, and the worst by 3.9 eV. Sorted afterwards, those with a face that is said to be made neutral by a partly filled plane, or with a warning of a field, did no better than predicting no change, and those with a gap of over 6 eV were about 1.2 eV off. The work and the dipole are unchecked. About a fifth of the library was added after this comparison: most of its magnets, ordered alloys and semimetals, every crystal of over 24 atoms, and those with Pr, Nd or a noble gas.", "properties": {"valence offset": {"bar": "missed, with a mean error in a change of 0.92 eV, against a bar of 0.35 and 1.76 for predicting no change", "least_change_taken_as_resolved": "0.95 eV"}, "conduction offset": {"bar": "missed, with a mean error in a change of 0.70 eV, against a bar of 0.35 and 1.42 for predicting no change", "least_change_taken_as_resolved": "0.95 eV"}}}, "known_limit": "Our DFT code often warns that a k-mesh, which is shifted off Γ, lacks the crystal's symmetry. For 107 bulk crystals with that warning, the HSE06 gaps were within 0.1 eV of VASP's. Its effect on the slabs is untested.", "warnings": ["Nothing tests how far the two crystals would react in time, or whether this interface could be grown. Other faces, endings or oxygen contents can give very different values."], "caution": "Some of these results are doubtful; see the notes after them.", "substrate": {"formula": "SiO2", "space_group": "I-42d", "lattice_lengths_A": [4.886, 4.886, 7.298], "face": "(001)", "cells_in_the_ending": 1, "outer_planes_before_relaxing": "O, Si at 0.9 Å, O₂ at 1.8 Å, Si at 2.7 Å (the cut goes through a plane of O₂, and leaves it partly filled, with O)", "on_the_relaxed_bare_face": "each element's outermost atom lies at a depth of 0.0 Å for O and 1.1 Å for Si", "hse06_gap_eV": 7.83, "r2scan_rvv10_gap_without_spin_orbit_coupling_eV": 6.53, "spin_orbit_coupling_included": false, "bare_ionisation_energy_eV": 9.82, "bare_electron_affinity_eV": 1.99}, "film": {"formula": "LaP", "space_group": "Fm-3m", "lattice_lengths_A": [6.05, 6.05, 6.05], "face": "(100)", "cells_in_the_ending": 1, "outer_planes_before_relaxing": "LaP, LaP at 3.0 Å", "on_the_relaxed_bare_face": "each element's outermost atom lies at a depth of 0.0 Å for P and 0.0 Å for La", "note": "The lattice lengths are the unstrained crystal's, and the bare levels the strained film's.", "hse06_gap_eV": 0.07, "r2scan_rvv10_gap_without_spin_orbit_coupling_eV": 0.05, "spin_orbit_coupling_included": true, "bare_ionisation_energy_eV": 4.18, "bare_electron_affinity_eV": 4.11}, "fit": "5 cells of LaP(100) on 4 of SiO₂(001), with [031] along [100], in 95.5 Å² and 200 atoms; the film is strained by +2.1% and +2.1% in the plane and −0.3% along its normal", "values": {"valence_offset_eV": 4.31, "conduction_offset_eV": -3.45, "work_of_separation_J_per_m2": 0.74, "shortest_distance_across_A": 2.14, "interface_dipole_eV": -1.32, "alignment": "straddling (type I), with the lower conduction edge in LaP and the higher valence edge in LaP"}, "standard_errors": {}, "definitions": {"valence_offset_eV": "The film's valence edge less the substrate's.", "conduction_offset_eV": "The film's conduction edge less the substrate's.", "work_of_separation_J_per_m2": "The energy to part the interface into two relaxed slabs, with the film still strained.", "shortest_distance_across_A": "The shortest distance between an atom of the substrate and one of the film.", "interface_dipole_eV": "How far joining raises the film's levels against the substrate's, from where a common vacuum level puts them."}, "search": ["the learned potential PET-MAD, with D3's dispersion, relaxed 32 placings, and has a work of separation of 1.26 J/m² for this one, against its own bare slabs", "SiO₂ ends, before relaxing and in one cell of its face, in O, Si at 0.9 Å, O₂ at 1.8 Å, Si at 2.7 Å (the cut goes through a plane of O₂, and leaves it partly filled, with O)", "LaP ends, before relaxing and in one cell of its face, in LaP, LaP at 3.0 Å"], "other_endings": [], "bonding": "shortest distance across 2.14 Å (La–O, the film's atom first); contacts within 1.17 times their covalent radii and 0.7 Å of both atoms' shortest: La–O 7.3 per nm² at 2.14–2.97 Å, P–Si 3.1 per nm² at 2.21–2.29 Å", "structure": {"cell_A": [[9.771, 0.0, 0.0], [0.0, 9.771, 0.0], [0.0, 0.0, 53.76]], "symbols": "O Si O O Si O O Si O O Si O O Si O O Si O O Si O O Si O O Si O O Si O O Si O O Si O O Si O O Si O O Si O O Si O O Si O O Si O O Si O O Si O O Si O O Si O O Si O O Si O O Si O O Si O O Si O O Si O O Si O O Si O O Si O O Si O O Si O O Si O O Si O O Si O O Si O O Si O O Si O O Si O La P La P La P La P La P La P La P La P La P La P La P La P La P La P La P La P La P La P La P La P La P La P La P La P La P La P La P La P La P La P La P La P La P La P La P La P La P La P La P La P", "substrate_atoms": 120, "positions_from_the_learned_potential_A": [[2.18, 3.16, 6.83], [2.69, 4.27, 7.71], [4.2, 4.53, 8.13], [1.79, 0.42, 8.57], [0.33, 0.2, 9.25], [4.63, 1.56, 9.87], [0.55, 4.0, 10.43], [0.06, 2.61, 11.06], [1.2, 1.95, 11.99], [3.63, 2.93, 11.93], [2.44, 2.44, 12.89], [1.92, 3.66, 13.81], [2.97, 1.22, 13.81], [2.44, 4.89, 14.72], [3.66, 4.36, 15.63], [1.22, 0.53, 15.63], [0.0, 0.0, 16.54], [4.36, 1.22, 17.45], [0.53, 3.66, 17.45], [0.0, 2.44, 18.37], [1.15, 2.08, 19.4], [3.63, 2.96, 19.24], [2.44, 2.57, 20.22], [2.2, 3.83, 21.19], [2.71, 1.26, 21.1], [2.59, 5.09, 22.1], [3.76, 4.88, 23.26], [0.8, 0.5, 22.93], [9.25, 9.72, 23.75], [1.36, 3.01, 23.82], [2.18, 8.05, 6.83], [2.69, 9.16, 7.71], [4.2, 9.41, 8.13], [1.79, 5.3, 8.57], [0.33, 5.08, 9.25], [4.63, 6.45, 9.87], [0.55, 8.88, 10.43], [0.06, 7.49, 11.06], [1.2, 6.84, 11.99], [3.63, 7.82, 11.93], [2.44, 7.33, 12.89], [1.92, 8.55, 13.81], [2.97, 6.11, 13.81], [2.44, 9.77, 14.72], [3.66, 9.24, 15.63], [1.22, 5.41, 15.63], [0.0, 4.89, 16.54], [4.36, 6.11, 17.45], [0.53, 8.55, 17.45], [0.0, 7.33, 18.37], [1.28, 6.86, 19.26], [3.68, 7.94, 19.27], [2.46, 7.43, 20.19], [1.86, 8.58, 21.16], [3.08, 6.29, 21.16], [2.11, 0.12, 22.06], [3.36, 0.01, 23.1], [1.29, 5.53, 22.97], [0.58, 4.39, 23.91], [9.43, 8.15, 23.94], [7.06, 3.16, 6.83], [7.57, 4.27, 7.71], [9.09, 4.53, 8.13], [6.67, 0.42, 8.57], [5.22, 0.2, 9.25], [9.51, 1.56, 9.87], [5.44, 4.0, 10.43], [4.94, 2.61, 11.06], [6.08, 1.95, 11.99], [8.51, 2.93, 11.93], [7.33, 2.44, 12.89], [6.8, 3.66, 13.81], [7.86, 1.22, 13.81], [7.33, 4.89, 14.72], [8.55, 4.36, 15.63], [6.11, 0.53, 15.63], [4.89, 0.0, 16.54], [9.24, 1.22, 17.45], [5.41, 3.66, 17.45], [4.89, 2.44, 18.37], [6.04, 2.04, 19.38], [8.49, 2.97, 19.19], [7.45, 2.16, 20.09], [7.39, 2.95, 21.51], [7.89, 0.62, 20.37], [7.54, 4.35, 22.27], [8.76, 4.33, 23.38], [5.59, 0.33, 21.61], [4.75, 0.84, 22.89], [4.5, 2.45, 22.72], [7.06, 8.05, 6.83], [7.57, 9.16, 7.71], [9.09, 9.41, 8.13], [6.67, 5.3, 8.57], [5.22, 5.08, 9.25], [9.51, 6.45, 9.87], [5.44, 8.88, 10.43], [4.94, 7.49, 11.06], [6.08, 6.84, 11.99], [8.51, 7.82, 11.93], [7.33, 7.33, 12.89], [6.8, 8.55, 13.81], [7.86, 6.11, 13.81], [7.33, 9.77, 14.72], [8.55, 9.24, 15.63], [6.11, 5.41, 15.63], [4.89, 4.89, 16.54], [9.24, 6.11, 17.45], [5.41, 8.55, 17.45], [4.89, 7.33, 18.37], [6.07, 6.75, 19.33], [8.57, 7.52, 19.44], [7.35, 6.92, 20.31], [7.09, 8.02, 21.45], [7.61, 5.55, 21.18], [7.14, 9.61, 21.58], [7.93, 0.29, 22.9], [6.31, 4.34, 23.37], [4.81, 3.69, 23.7], [5.6, 0.63, 24.2], [0.83, 4.84, 46.87], [1.81, 1.91, 46.93], [1.81, 1.91, 43.96], [0.82, 4.84, 43.98], [0.83, 4.84, 40.99], [1.81, 1.91, 40.99], [1.81, 1.91, 37.97], [0.83, 4.84, 37.97], [0.83, 4.84, 34.95], [1.81, 1.91, 34.95], [1.81, 1.91, 31.94], [0.83, 4.84, 31.94], [0.83, 4.8, 28.98], [1.82, 1.94, 28.89], [1.87, 1.79, 25.65], [0.68, 4.84, 26.07], [2.78, 8.75, 46.87], [3.76, 5.81, 46.93], [3.76, 5.82, 43.96], [2.78, 8.75, 43.98], [2.78, 8.75, 40.99], [3.76, 5.82, 40.99], [3.76, 5.82, 37.97], [2.78, 8.75, 37.97], [2.78, 8.75, 34.95], [3.76, 5.82, 34.95], [3.76, 5.82, 31.94], [2.78, 8.75, 31.94], [2.77, 8.79, 28.99], [3.71, 5.81, 28.94], [3.71, 6.02, 25.94], [2.8, 8.69, 26.15], [6.69, 6.79, 46.87], [7.67, 3.86, 46.93], [7.67, 3.86, 43.96], [6.69, 6.8, 43.98], [6.69, 6.8, 40.99], [7.67, 3.87, 40.99], [7.67, 3.87, 37.97], [6.69, 6.8, 37.97], [6.69, 6.8, 34.95], [7.67, 3.87, 34.95], [7.67, 3.87, 31.94], [6.69, 6.8, 31.94], [6.7, 6.75, 28.99], [7.64, 3.83, 28.87], [7.55, 3.99, 25.78], [6.6, 6.7, 26.1], [8.65, 0.93, 46.87], [9.63, 7.77, 46.93], [9.62, 7.77, 43.96], [8.64, 0.93, 43.98], [8.64, 0.93, 40.99], [9.62, 7.77, 40.99], [9.62, 7.77, 37.97], [8.64, 0.93, 37.97], [8.64, 0.93, 34.95], [9.62, 7.77, 34.95], [9.62, 7.77, 31.94], [8.64, 0.93, 31.94], [8.69, 0.94, 28.92], [9.59, 7.79, 29.04], [9.65, 7.68, 26.06], [8.83, 0.91, 25.81], [4.74, 2.88, 46.87], [5.72, 9.72, 46.93], [5.72, 9.72, 43.96], [4.73, 2.89, 43.98], [4.74, 2.89, 40.99], [5.71, 9.73, 40.99], [5.71, 9.73, 37.97], [4.74, 2.89, 37.97], [4.74, 2.89, 34.95], [5.71, 9.73, 34.95], [5.71, 9.73, 31.94], [4.74, 2.89, 31.94], [4.72, 2.92, 28.94], [5.74, 0.04, 29.04], [5.79, 9.5, 26.1], [4.68, 3.18, 25.86]], "relaxed_positions_A": [[2.18, 3.16, 6.83], [2.69, 4.27, 7.71], [4.2, 4.53, 8.13], [1.79, 0.42, 8.57], [0.33, 0.2, 9.25], [4.63, 1.56, 9.87], [0.55, 4.0, 10.43], [0.06, 2.61, 11.06], [1.2, 1.95, 11.99], [3.63, 2.93, 11.93], [2.44, 2.44, 12.89], [1.92, 3.66, 13.81], [2.97, 1.22, 13.81], [2.44, 4.89, 14.72], [3.66, 4.36, 15.63], [1.22, 0.53, 15.63], [0.0, 0.0, 16.54], [4.36, 1.22, 17.45], [0.53, 3.66, 17.45], [0.0, 2.44, 18.37], [1.17, 2.05, 19.36], [3.65, 2.92, 19.28], [2.42, 2.55, 20.24], [2.15, 3.86, 21.14], [2.64, 1.28, 21.17], [2.56, 5.08, 22.09], [3.73, 4.82, 23.23], [0.97, 0.4, 23.16], [9.27, 9.71, 23.78], [1.32, 3.0, 23.75], [2.18, 8.05, 6.83], [2.69, 9.16, 7.71], [4.2, 9.41, 8.13], [1.79, 5.3, 8.57], [0.33, 5.08, 9.25], [4.63, 6.45, 9.87], [0.55, 8.88, 10.43], [0.06, 7.49, 11.06], [1.2, 6.84, 11.99], [3.63, 7.82, 11.93], [2.44, 7.33, 12.89], [1.92, 8.55, 13.81], [2.97, 6.11, 13.81], [2.44, 9.77, 14.72], [3.66, 9.24, 15.63], [1.22, 5.41, 15.63], [0.0, 4.89, 16.54], [4.36, 6.11, 17.45], [0.53, 8.55, 17.45], [0.0, 7.33, 18.37], [1.28, 6.86, 19.26], [3.68, 7.93, 19.26], [2.46, 7.43, 20.2], [1.85, 8.58, 21.17], [3.08, 6.28, 21.16], [2.18, 0.07, 22.13], [3.53, -0.1, 23.01], [1.25, 5.53, 22.94], [0.55, 4.39, 23.89], [9.31, 8.13, 23.94], [7.06, 3.16, 6.83], [7.57, 4.27, 7.71], [9.09, 4.53, 8.13], [6.67, 0.42, 8.57], [5.22, 0.2, 9.25], [9.51, 1.56, 9.87], [5.44, 4.0, 10.43], [4.94, 2.61, 11.06], [6.08, 1.95, 11.99], [8.51, 2.93, 11.93], [7.33, 2.44, 12.89], [6.8, 3.66, 13.81], [7.86, 1.22, 13.81], [7.33, 4.89, 14.72], [8.55, 4.36, 15.63], [6.11, 0.53, 15.63], [4.89, 0.0, 16.54], [9.24, 1.22, 17.45], [5.41, 3.66, 17.45], [4.89, 2.44, 18.37], [6.07, 2.04, 19.33], [8.5, 3.02, 19.17], [7.48, 2.18, 20.06], [7.39, 2.95, 21.48], [7.96, 0.64, 20.26], [7.51, 4.34, 22.27], [8.74, 4.33, 23.37], [5.71, 0.38, 21.53], [4.88, 0.81, 22.84], [4.51, 2.4, 22.69], [7.06, 8.05, 6.83], [7.57, 9.16, 7.71], [9.09, 9.41, 8.13], [6.67, 5.3, 8.57], [5.22, 5.08, 9.25], [9.51, 6.45, 9.87], [5.44, 8.88, 10.43], [4.94, 7.49, 11.06], [6.08, 6.84, 11.99], [8.51, 7.82, 11.93], [7.33, 7.33, 12.89], [6.8, 8.55, 13.81], [7.86, 6.11, 13.81], [7.33, 9.77, 14.72], [8.55, 9.24, 15.63], [6.11, 5.41, 15.63], [4.89, 4.89, 16.54], [9.24, 6.11, 17.45], [5.41, 8.55, 17.45], [4.89, 7.33, 18.37], [6.06, 6.77, 19.35], [8.56, 7.51, 19.42], [7.35, 6.93, 20.32], [7.17, 8.05, 21.45], [7.57, 5.55, 21.19], [7.25, 9.65, 21.52], [8.12, 0.4, 22.76], [6.27, 4.31, 23.35], [4.79, 3.64, 23.68], [5.79, 0.6, 24.11], [0.78, 4.8, 46.91], [1.76, 1.87, 46.97], [1.76, 1.87, 44.0], [0.78, 4.81, 44.02], [0.78, 4.81, 41.02], [1.76, 1.88, 41.02], [1.76, 1.88, 38.01], [0.78, 4.81, 38.01], [0.78, 4.81, 34.99], [1.76, 1.88, 34.99], [1.76, 1.88, 31.98], [0.78, 4.81, 31.98], [0.78, 4.76, 29.01], [1.78, 1.91, 28.92], [1.8, 1.8, 25.63], [0.67, 4.79, 26.06], [2.74, 8.71, 46.91], [3.72, 5.78, 46.97], [3.72, 5.78, 44.0], [2.73, 8.71, 44.02], [2.74, 8.72, 41.02], [3.71, 5.78, 41.02], [3.71, 5.78, 38.01], [2.74, 8.72, 38.01], [2.74, 8.72, 34.99], [3.71, 5.78, 34.99], [3.71, 5.78, 31.98], [2.74, 8.72, 31.98], [2.71, 8.75, 29.0], [3.67, 5.77, 28.95], [3.68, 5.97, 25.98], [2.75, 8.67, 26.13], [6.65, 6.76, 46.91], [7.63, 3.82, 46.97], [7.62, 3.83, 44.0], [6.64, 6.76, 44.02], [6.64, 6.76, 41.02], [7.62, 3.83, 41.02], [7.62, 3.83, 38.01], [6.64, 6.76, 38.01], [6.64, 6.76, 34.99], [7.62, 3.83, 34.99], [7.62, 3.83, 31.98], [6.64, 6.76, 31.98], [6.65, 6.73, 29.01], [7.61, 3.79, 28.88], [7.53, 3.93, 25.81], [6.57, 6.67, 26.11], [8.6, 0.89, 46.91], [9.58, 7.73, 46.97], [9.58, 7.73, 44.0], [8.59, 0.9, 44.02], [8.6, 0.9, 41.02], [9.58, 7.74, 41.02], [9.58, 7.74, 38.01], [8.6, 0.9, 38.01], [8.6, 0.9, 34.99], [9.58, 7.74, 34.99], [9.58, 7.74, 31.98], [8.6, 0.9, 31.98], [8.64, 0.9, 28.93], [9.55, 7.75, 29.06], [9.56, 7.62, 26.06], [8.77, 0.86, 25.82], [4.69, 2.85, 46.91], [5.67, 9.69, 46.97], [5.67, 9.69, 44.0], [4.69, 2.85, 44.02], [4.69, 2.85, 41.02], [5.67, 9.69, 41.02], [5.67, 9.69, 38.01], [4.69, 2.85, 38.01], [4.69, 2.85, 34.99], [5.67, 9.69, 34.99], [5.67, 9.69, 31.98], [4.69, 2.85, 31.98], [4.68, 2.87, 28.96], [5.7, -0.0, 29.03], [5.67, 9.5, 26.07], [4.64, 3.1, 25.83]], "largest_force_eV_per_A": 0.043}, "notes_on_the_results": {"warnings": ["SiO₂'s bare levels, and so the dipole, are those of its partly filled plane, and may be far from a real surface's. So may the line-up, where the crystals hardly bond.", "r²SCAN all but closes LaP's gap, so its edges are less sure.", "The joined cell has rearranged, moving an atom of O in SiO₂ by 2.6 Å, and another search could end elsewhere.", "Alone, the slab of SiO₂ has rearranged, moving an atom of O by 2.5 Å. Its bare levels are that slab's, and the work is measured against it.", "The method joins the film to the table's slab again only where under 0.5 J/m² of work is left, so this joined cell is the search's own, and may not be the lowest. A lower one would have a higher work, and could have another line-up and dipole.", "The comparison with measurements had each search's own bare slabs and joined cell, so it doesn't test a work that is found this way.", "The comparison with measurements had no search of the whole zone, and took every spin–orbit shift from r²SCAN, so it doesn't test how the edges of LaP are found here."]}, "run_times": ["structure search with the learned potential PET-MAD and D3 (200 atoms): 539 s on 16 vCPUs (Intel Xeon).", "r²SCAN+rVV10 potentials and edges of a bulk crystal in our DFT code, 2 runs (2 to 6 atoms): 5 to 6 s each on 16 vCPUs (AMD EPYC).", "HSE06 band edges of a bulk crystal in our DFT code, 2 runs (2 to 6 atoms): 6 to 8 s each on 16 vCPUs (AMD EPYC).", "r²SCAN+rVV10 relaxation of a slab in our DFT code, 3 runs (80 to 200 atoms): 69 to 842 s each on 16 vCPUs (Intel Xeon).", "r²SCAN+rVV10 single point of a slab in our DFT code, 3 runs (80 to 200 atoms): 44 to 123 s each on 16 vCPUs (AMD EPYC, Intel Xeon).", "r²SCAN+rVV10 single point of the table's slab in our DFT code (120 atoms): 23 s on 16 vCPUs (Intel Xeon).", "HSE06 band edges of SiO₂, at listed points and over the zone, in our DFT code (6 atoms): 9 s on 16 vCPUs (AMD EPYC).", "HSE06 band edges of LaP, at listed points and over the zone, in our DFT code (2 atoms): 10 s on 16 vCPUs (AMD EPYC).", "HSE06 band edges of LaP over the zone, without and with spin–orbit coupling, each started from r²SCAN, in our DFT code (2 atoms): 48 s on 16 vCPUs (Intel Xeon)."]}